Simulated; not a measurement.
{"material": "Fm-3m PbSe(100) on Fm-3m CoO(100)", "family": "junctions of semiconductors and insulators", "design": {"substrate": "CoO", "film": "PbSe", "fit": 1}, "method": "One abrupt interface between two stoichiometric slabs in vacuum, at 0 K, with the film strained to the substrate. Indices are on the axes of each space group's standard setting. Each crystal was relaxed beforehand in r²SCAN+rVV10 in VASP. The learned potential PET-MAD ranked its faces and endings, and with D3 chose the arrangement, and but for magnetic metals and some other magnets set the film's thinning and inner displacements and each slab's far face, which DFT holds as they are. r²SCAN+rVV10 in our DFT code (PAW, 480 eV, dipole correction) relaxed up to 6 Å on each side of the interface, and the same atoms of each slab alone, for up to three pairs of endings. The values are those of the pair with the highest work of separation less the cost of its two cuts, which is the potential's less what the bare slabs gain in DFT. Band edges are those of the unstrained bulk crystals in HSE06, plus any spin–orbit shift, lined up by the atoms' potentials in each slab's middle, and followed to the interface along any field there. The spin–orbit shifts of PbSe are HSE06's own, on that build. They're how far the whole zone's edges move, against the mean potential, when the coupling is turned on.", "check_against_measurements": {"summary": "The valence offsets were compared with published measurements on 103 pairs, whatever face was measured, and the conduction offsets on 40, many of them derived from measured gaps. They were 0.91 and 0.93 eV off (root mean square). Half of the valence offsets were within 0.38 eV, but 19 missed by over 1 eV, and the worst by 3.9 eV. Sorted afterwards, those with a face that is said to be made neutral by a partly filled plane, or with a warning of a field, did no better than predicting no change, and those with a gap of over 6 eV were about 1.2 eV off. The work and the dipole are unchecked. About a fifth of the library was added after this comparison: most of its magnets, ordered alloys and semimetals, every crystal of over 24 atoms, and those with Pr, Nd or a noble gas.", "properties": {"valence offset": {"bar": "missed, with a mean error in a change of 0.92 eV, against a bar of 0.35 and 1.76 for predicting no change", "least_change_taken_as_resolved": "0.95 eV"}, "conduction offset": {"bar": "missed, with a mean error in a change of 0.70 eV, against a bar of 0.35 and 1.42 for predicting no change", "least_change_taken_as_resolved": "0.95 eV"}}}, "known_limit": "Our DFT code often warns that a k-mesh, which is shifted off Γ, lacks the crystal's symmetry. For 107 bulk crystals with that warning, the HSE06 gaps were within 0.1 eV of VASP's. Its effect on the slabs is untested.", "warnings": ["HSE06 can miss a magnet's gap by over 1 eV. It makes those of iron(III)'s and chromium(III)'s oxides too wide, and those of manganese(II)'s compounds too narrow.", "Nothing tests how far the two crystals would react in time, or whether this interface could be grown. Other faces, endings or oxygen contents can give very different values."], "caution": "Some of these results are doubtful; see the notes after them.", "substrate": {"formula": "CoO", "space_group": "Fm-3m", "lattice_lengths_A": [4.215, 4.215, 4.215], "face": "(100)", "cells_in_the_ending": 1, "outer_planes_before_relaxing": "Co₂O₂, Co₂O₂ at 2.1 Å", "on_the_relaxed_bare_face": "each element's outermost atom lies at a depth of 0.0 Å for O and 0.0 Å for Co", "space_group_note": "The group is that without the spins. The cell was relaxed in a magnetic order of lower symmetry.", "hse06_gap_eV": 3.61, "r2scan_rvv10_gap_without_spin_orbit_coupling_eV": 0.82, "spin_orbit_coupling_included": false, "bare_ionisation_energy_eV": 5.26, "bare_electron_affinity_eV": 1.65}, "film": {"formula": "PbSe", "space_group": "Fm-3m", "lattice_lengths_A": [6.145, 6.145, 6.145], "face": "(100)", "cells_in_the_ending": 1, "outer_planes_before_relaxing": "PbSe, PbSe at 3.1 Å", "on_the_relaxed_bare_face": "each element's outermost atom lies at a depth of 0.0 Å for Se and 0.0 Å for Pb", "note": "The lattice lengths are the unstrained crystal's, and the bare levels the strained film's.", "hse06_gap_eV": 0.15, "r2scan_rvv10_gap_without_spin_orbit_coupling_eV": 0.57, "spin_orbit_coupling_included": true, "bare_ionisation_energy_eV": 4.4, "bare_electron_affinity_eV": 4.25}, "fit": "2 cells of PbSe(100) on 2 of CoO(100), with [010] along [01-1], in 35.5 Å² and 120 atoms; the film is strained by −2.9% and −3.1% in the plane and +0.9% along its normal", "values": {"valence_offset_eV": 0.61, "conduction_offset_eV": -2.85, "work_of_separation_J_per_m2": 0.88, "shortest_distance_across_A": 2.75, "interface_dipole_eV": -0.25, "alignment": "straddling (type I), with the lower conduction edge in PbSe and the higher valence edge in PbSe"}, "standard_errors": {"valence_offset_eV": 0.2, "conduction_offset_eV": 0.2, "interface_dipole_eV": 0.2}, "definitions": {"valence_offset_eV": "The film's valence edge less the substrate's.", "conduction_offset_eV": "The film's conduction edge less the substrate's.", "work_of_separation_J_per_m2": "The energy to part the interface into two relaxed slabs, with the film still strained.", "shortest_distance_across_A": "The shortest distance between an atom of the substrate and one of the film.", "interface_dipole_eV": "How far joining raises the film's levels against the substrate's, from where a common vacuum level puts them.", "standard_errors": "Rough allowances for tied endings, a field in a slab, charge in r²SCAN's bands or a semimetal's gap on the k-mesh. They aren't statistical, and leave out the method's own error."}, "search": ["the learned potential PET-MAD, with D3's dispersion, relaxed 32 placings, and has a work of separation of 0.62 J/m² for this one", "CoO ends, before relaxing and in one cell of its face, in Co₂O₂, Co₂O₂ at 2.1 Å", "PbSe ends, before relaxing and in one cell of its face, in PbSe, PbSe at 3.1 Å", "the potential has no spin, and was given Mg in place of Co"], "other_endings": [], "bonding": "shortest distance across 2.75 Å (Se–Co, the film's atom first); contacts within 1.17 times their covalent radii and 0.7 Å of both atoms' shortest: Se–Co 5.6 per nm² at 2.75 Å, Pb–Co 5.6 per nm² at 2.89 Å", "magnetism": ["bulk CoO is antiferromagnetic, with 2.6 µB on Co, which came lowest from 3 collinear starts in VASP's r²SCAN before it was relaxed; longer and non-collinear orders weren't tried, and the real crystal's may differ", "in our DFT code's spheres, which differ from VASP's, its magnetic atoms nearest the interface have 2.4 to 2.5 µB on Co, against 2.5 µB on Co at the bare face; inside the slab they have 2.5 µB on Co", "CoO's cells are counted as magnetic ones, and its slab's moments needn't cancel", "with spins started as in the bulk, the joined cell has 0.0 µB, and its parts 0.0"], "moments_of_the_structures_atoms_bohr_magnetons": [2.48, 0.04, -2.48, -0.04, 2.5, -0.02, -2.5, 0.02, 2.48, 0.0, -2.48, -0.0, 2.49, -0.0, -2.49, 0.0, 2.5, 0.0, -2.5, -0.0, 2.5, -0.0, -2.5, 0.0, 2.5, -0.0, -2.5, 0.0, 2.5, -0.0, -2.5, -0.0, 2.5, -0.0, -2.49, 0.0, 2.49, 0.03, -2.5, 0.01, 2.5, -0.04, -2.4, 0.04, 2.48, 0.04, -2.48, -0.04, 2.5, -0.02, -2.5, 0.02, 2.48, 0.0, -2.48, -0.0, 2.49, -0.0, -2.49, 0.0, 2.5, 0.0, -2.5, -0.0, 2.5, -0.0, -2.5, 0.0, 2.5, -0.0, -2.5, 0.0, 2.5, 0.0, -2.5, 0.0, 2.49, -0.0, -2.5, 0.0, 2.5, -0.01, -2.49, -0.03, 2.4, -0.04, -2.5, 0.04, 0.0, 0.0, 0.0, 0.0, -0.0, 0.0, 0.0, -0.0, -0.0, -0.0, -0.0, -0.0, -0.01, -0.01, -0.01, -0.01, -0.0, -0.0, -0.0, -0.0, 0.0, -0.0, -0.0, 0.0, 0.0, 0.0, 0.0, 0.0, 0.01, 0.01, 0.01, 0.01], "structure": {"cell_A": [[0.0, 5.957, 0.0], [-5.965, 0.0, 0.0], [0.0, 0.0, 60.48]], "symbols": "Co O Co O Co O Co O Co O Co O Co O Co O Co O Co O Co O Co O Co O Co O Co O Co O Co O Co O Co O Co O Co O Co O Co O Co O Co O Co O Co O Co O Co O Co O Co O Co O Co O Co O Co O Co O Co O Co O Co O Co O Co O Co O Co O Co O Pb Se Pb Se Pb Se Pb Se Pb Se Pb Se Pb Se Pb Se Pb Se Pb Se Pb Se Pb Se Pb Se Pb Se Pb Se Pb Se", "substrate_atoms": 88, "positions_from_the_learned_potential_A": [[-0.0, 2.95, 7.46], [-1.49, 4.44, 7.44], [-0.0, 5.93, 7.46], [-1.49, 1.46, 7.44], [-1.49, 4.44, 9.54], [-0.0, 5.93, 9.56], [-1.49, 1.46, 9.54], [-0.0, 2.95, 9.56], [-0.0, 5.93, 11.63], [-1.49, 1.46, 11.64], [-0.0, 2.95, 11.63], [-1.49, 4.44, 11.64], [-1.49, 1.46, 13.72], [-0.0, 2.95, 13.72], [-1.49, 4.44, 13.72], [-0.0, 5.93, 13.72], [-0.0, 2.96, 15.83], [-1.49, 4.45, 15.83], [-0.0, 5.93, 15.83], [-1.49, 1.47, 15.83], [-1.49, 4.45, 17.93], [-0.0, 5.94, 17.93], [-1.49, 1.47, 17.93], [-0.0, 2.96, 17.93], [0.0, 5.94, 20.04], [-1.49, 1.47, 20.04], [-0.0, 2.96, 20.04], [-1.49, 4.45, 20.04], [-1.49, 1.48, 22.15], [-0.0, 2.97, 22.15], [-1.49, 4.46, 22.15], [0.0, 5.95, 22.15], [-5.96, 2.97, 24.25], [-1.49, 4.46, 24.22], [-5.96, 5.95, 24.24], [-1.49, 1.48, 24.22], [-1.49, 4.46, 26.33], [-5.96, 5.95, 26.29], [-1.49, 1.48, 26.33], [-5.96, 2.97, 26.31], [-2.98, 5.95, 28.52], [-1.49, 1.48, 28.4], [-2.98, 2.97, 28.34], [-1.49, 4.46, 28.4], [-2.99, 2.95, 7.46], [-4.48, 4.44, 7.44], [-2.99, 5.93, 7.46], [-4.48, 1.46, 7.44], [-4.48, 4.44, 9.54], [-2.98, 5.93, 9.56], [-4.48, 1.46, 9.54], [-2.98, 2.95, 9.56], [-2.98, 5.93, 11.63], [-4.47, 1.46, 11.64], [-2.98, 2.95, 11.63], [-4.47, 4.44, 11.64], [-4.47, 1.46, 13.72], [-2.98, 2.95, 13.72], [-4.47, 4.44, 13.72], [-2.98, 5.93, 13.72], [-2.98, 2.96, 15.83], [-4.47, 4.45, 15.83], [-2.98, 5.93, 15.83], [-4.47, 1.47, 15.83], [-4.47, 4.45, 17.93], [-2.98, 5.94, 17.93], [-4.47, 1.47, 17.93], [-2.98, 2.96, 17.93], [-2.98, 5.94, 20.04], [-4.47, 1.47, 20.04], [-2.98, 2.96, 20.04], [-4.47, 4.45, 20.04], [-4.47, 1.48, 22.15], [-2.98, 2.97, 22.15], [-4.47, 4.46, 22.15], [-2.98, 5.95, 22.15], [-2.98, 2.97, 24.24], [-4.47, 4.46, 24.22], [-2.98, 5.95, 24.25], [-4.47, 1.48, 24.22], [-4.47, 4.46, 26.33], [-2.98, 5.95, 26.31], [-4.47, 1.48, 26.33], [-2.98, 2.97, 26.29], [-5.96, 5.95, 28.34], [-4.47, 1.48, 28.4], [-5.96, 2.97, 28.51], [-4.47, 4.46, 28.4], [-0.0, 2.95, 53.04], [-2.98, 2.95, 53.04], [-2.98, 2.95, 50.12], [-5.96, 2.95, 50.12], [-0.0, 2.96, 46.92], [-2.98, 2.96, 46.92], [-2.98, 2.96, 43.82], [-0.0, 2.96, 43.82], [-0.0, 2.96, 40.72], [-2.98, 2.96, 40.72], [-2.98, 2.96, 37.62], [-0.0, 2.96, 37.62], [-0.0, 2.96, 34.45], [-2.98, 2.96, 34.36], [-2.99, 2.95, 31.49], [-5.96, 2.96, 31.5], [-2.99, 5.93, 53.04], [-5.96, 5.93, 53.04], [-5.96, 5.93, 50.12], [-2.98, 5.93, 50.12], [-2.98, 5.94, 46.92], [-0.0, 5.94, 46.92], [-0.0, 5.94, 43.82], [-2.98, 5.94, 43.82], [-2.98, 5.94, 40.72], [-0.0, 5.94, 40.72], [-0.0, 5.94, 37.62], [-2.98, 5.94, 37.62], [-2.98, 5.94, 34.45], [-5.96, 5.93, 34.36], [-0.0, 5.93, 31.49], [-2.98, 5.93, 31.5]], "relaxed_positions_A": [[-0.0, 2.95, 7.46], [-1.49, 4.44, 7.44], [-0.0, 5.93, 7.46], [-1.49, 1.46, 7.44], [-1.49, 4.44, 9.54], [-0.0, 5.93, 9.56], [-1.49, 1.46, 9.54], [-0.0, 2.95, 9.56], [-0.0, 5.93, 11.63], [-1.49, 1.46, 11.64], [-0.0, 2.95, 11.63], [-1.49, 4.44, 11.64], [-1.49, 1.46, 13.72], [0.0, 2.95, 13.72], [-1.49, 4.44, 13.72], [0.0, 5.93, 13.72], [0.0, 2.96, 15.83], [-1.49, 4.45, 15.83], [0.0, 5.93, 15.83], [-1.49, 1.47, 15.83], [-1.49, 4.45, 17.93], [0.0, 5.94, 17.93], [-1.49, 1.47, 17.93], [0.0, 2.96, 17.93], [0.0, 5.94, 20.04], [-1.49, 1.47, 20.04], [0.0, 2.96, 20.04], [-1.49, 4.45, 20.04], [-1.49, 1.48, 22.15], [0.0, 2.97, 22.15], [-1.49, 4.46, 22.15], [0.0, 5.95, 22.15], [-5.96, 2.96, 24.27], [-1.49, 4.46, 24.26], [-5.96, 5.95, 24.25], [-1.49, 1.48, 24.26], [-1.48, 4.46, 26.38], [-5.96, 5.94, 26.35], [-1.49, 1.48, 26.38], [-5.96, 2.96, 26.39], [-2.98, 5.96, 28.6], [-1.49, 1.5, 28.46], [-2.98, 3.03, 28.41], [-1.49, 4.48, 28.46], [-2.99, 2.95, 7.46], [-4.48, 4.44, 7.44], [-2.99, 5.93, 7.46], [-4.48, 1.46, 7.44], [-4.48, 4.44, 9.54], [-2.98, 5.93, 9.56], [-4.48, 1.46, 9.54], [-2.98, 2.95, 9.56], [-2.98, 5.93, 11.63], [-4.47, 1.46, 11.64], [-2.98, 2.95, 11.63], [-4.47, 4.44, 11.64], [-4.47, 1.46, 13.72], [-2.98, 2.95, 13.72], [-4.47, 4.44, 13.72], [-2.98, 5.93, 13.72], [-2.98, 2.96, 15.83], [-4.47, 4.45, 15.83], [-2.98, 5.93, 15.83], [-4.47, 1.47, 15.83], [-4.47, 4.45, 17.93], [-2.98, 5.94, 17.93], [-4.47, 1.47, 17.93], [-2.98, 2.96, 17.93], [-2.98, 5.94, 20.04], [-4.47, 1.47, 20.04], [-2.98, 2.96, 20.04], [-4.47, 4.45, 20.04], [-4.47, 1.48, 22.15], [-2.98, 2.97, 22.15], [-4.47, 4.46, 22.15], [-2.98, 5.95, 22.15], [-2.98, 2.97, 24.25], [-4.47, 4.46, 24.26], [-2.98, 5.94, 24.27], [-4.47, 1.48, 24.26], [-4.48, 4.46, 26.38], [-2.98, 5.94, 26.39], [-4.47, 1.48, 26.38], [-2.98, 2.96, 26.35], [-5.96, 6.01, 28.41], [-4.47, 1.5, 28.46], [-5.96, 2.98, 28.6], [-4.47, 4.48, 28.46], [-0.0, 2.95, 52.88], [-2.98, 2.95, 52.87], [-2.98, 2.96, 49.96], [-5.96, 2.95, 49.95], [0.0, 2.96, 46.75], [-2.98, 2.96, 46.75], [-2.98, 2.96, 43.65], [0.0, 2.96, 43.65], [0.0, 2.96, 40.55], [-2.98, 2.96, 40.55], [-2.98, 2.96, 37.45], [0.0, 2.96, 37.45], [0.0, 2.96, 34.32], [-2.98, 2.96, 34.28], [-2.99, 2.92, 31.29], [-5.97, 2.96, 31.35], [-2.98, 5.93, 52.88], [-5.96, 5.93, 52.87], [-5.96, 5.93, 49.96], [-2.98, 5.93, 49.95], [-2.98, 5.94, 46.75], [0.0, 5.94, 46.75], [0.0, 5.94, 43.65], [-2.98, 5.94, 43.65], [-2.98, 5.94, 40.55], [0.0, 5.94, 40.55], [0.0, 5.94, 37.45], [-2.98, 5.94, 37.45], [-2.98, 5.93, 34.32], [-5.96, 5.94, 34.28], [-0.0, 5.9, 31.29], [-2.98, 5.94, 31.35]], "largest_force_eV_per_A": 0.061}, "notes_on_the_results": {"warnings": ["Spin–orbit coupling may close or invert PbSe's gap, so its edges may be out by a few tenths of an eV.", "In r²SCAN's narrower gaps the two crystals' bands overlap, so charge that passes between them may make the offsets too small.", "CoO's d shells can be filled in several ways of nearly equal energy, and no lower one was sought, in the bulk or in a slab. Its gap and the work are less sure for that.", "The comparison with measurements had no search of the whole zone, and took every spin–orbit shift from r²SCAN, so it doesn't test how the edges of PbSe are found here."]}, "run_times": ["structure search with the learned potential PET-MAD and D3 (120 atoms): 155 s on 16 vCPUs (AMD EPYC).", "r²SCAN+rVV10 potentials and edges of a bulk crystal in our DFT code, 2 runs (2 to 4 atoms): 4 to 25 s each on 16 vCPUs (AMD EPYC).", "HSE06 band edges of a bulk crystal in our DFT code, 2 runs (2 to 4 atoms): 6 to 16 s each on 16 vCPUs (AMD EPYC, Intel Xeon).", "r²SCAN+rVV10 relaxation of a slab in our DFT code (120 atoms): 2,336 s on 60 vCPUs (AMD EPYC).", "r²SCAN+rVV10 single point of a slab in our DFT code (120 atoms): 417 s on 60 vCPUs (AMD EPYC).", "r²SCAN+rVV10 relaxation of a slab in our DFT code, 2 runs (32 to 88 atoms): 57 to 316 s each on 16 vCPUs (AMD EPYC).", "r²SCAN+rVV10 single point of a slab in our DFT code, 2 runs (32 to 88 atoms): 28 to 172 s each on 16 vCPUs (AMD EPYC).", "HSE06 band edges of CoO, at listed points and over the zone, in our DFT code (4 atoms): 13 s on 16 vCPUs (Intel Xeon).", "HSE06 band edges of PbSe, at listed points and over the zone, in our DFT code (2 atoms): 9 s on 16 vCPUs (Intel Xeon).", "HSE06 band edges of PbSe over the zone, without and with spin–orbit coupling, each started from r²SCAN, in our DFT code (2 atoms): 41 s on 16 vCPUs (Intel Xeon)."]}